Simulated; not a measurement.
{"series": "Reactions at a model of a phenolic hydroxyl (an oxidised carbon mask, or a resist, as C6H5OH), at its H–OC6H5: addition", "what_changes": "the molecule", "about": "These values are gathered from the members' own records, and the series may have further members that aren't given here. A pair of members is compared in the methods that have both. The methods disagree on it if two put it in opposite orders, each by more than any stated margin, and it's otherwise too close to tell if one is within that margin. Signs are counted likewise. A percentage is null where the mean size is within the margin. Agreement between methods doesn't show that they're right.", "quantities": [{"quantity": "the reaction's enthalpy at 298 K, in kJ/mol", "methods_and_checks": ["Single points in def2-TZVPD in PySCF, on ωB97X-D3(BJ) structures (or in a few cases ωB97X-V's) that the learned potential OrbMol-v2 proposed, with harmonic thermal terms. Each is one reaction of free molecules in the gas, which was listed by rule, and the pair may react faster in another way. Against measurements on small molecules, ωB97M-V missed three of our five marks. Its reaction enthalpies are off by 7 kJ/mol on average (8%) in 27 cases with no transition metal, which passed, and by 20 (24%) in 14 with one, which missed. Its 16 rates of abstraction are off threefold on average, which passed. Its 12 other rates are off twentyfold, and their changes between like cases by 106%, which missed. The worst are its only two of transition metals: Ti(NMe2)4 with NH3 is ten million times too slow, for no known reason, and Fe(CO)4 with H2, which changes spin, 20,000 times too fast. Its 20 activation energies are off by 7 kJ/mol (42%), which missed. In that order CCSD(T), which lacks that Ti case, is off by 6%, 16%, elevenfold, eightfold and 21%. Four more cases have no calculated rate. Nearly all the rates are of silanes and germanes, and none is of Mo, W, Ru, Rh or Ir, nor of an exchange between centres, a silylation, an addition to an oxo or a transfer of O. The second reactant is a small molecule that stands for one site of a surface, and its other groups only cap the bonds that would go on into the solid. It's free in the gas, so it lacks the solid's stiffness, crowding and neighbouring sites, and a cap that bends round and binds can set a value or a trend. Each molecule is taken as a monomer, though some dimerise, as many of Al's do. No site's model was checked against a measurement on a surface. So a small difference between two sites may be chance."], "members": [{"member": "MoO2(acac)2 + C6H5OH → MoO(OC6H5)(acac)2(OH) (acac is acetylacetonate, C5H7O2)", "ωB97M-V": 8.4, "PW6B95-D3(BJ)": 4.3, "PBE0-D3(BJ)": -1.6, "r²SCAN-D4": -8.6}, {"member": "MoO2Br2 + C6H5OH → MoO(OC6H5)(OH)Br2", "ωB97M-V": -17.9, "PW6B95-D3(BJ)": -27.3, "PBE0-D3(BJ)": -28.9, "r²SCAN-D4": -37.7}, {"member": "MoO2Cl2 + C6H5OH → MoO(OC6H5)(OH)Cl2", "ωB97M-V": -15.6, "PW6B95-D3(BJ)": -25.2, "PBE0-D3(BJ)": -26.7, "r²SCAN-D4": -37.4}, {"member": "MoOCl4 + C6H5OH → Mo(OC6H5)(OH)Cl4", "ωB97M-V": 34.0, "PW6B95-D3(BJ)": 13.1, "PBE0-D3(BJ)": 12.7, "r²SCAN-D4": -5.1}, {"member": "MoOF4 + C6H5OH → Mo(OC6H5)(OH)F4", "ωB97M-V": 22.5, "PW6B95-D3(BJ)": 6.0, "PBE0-D3(BJ)": 7.5, "r²SCAN-D4": -12.3}], "agreement": {"margin": 4.0, "all methods": {"on_each_member's_sign": {"agree": 2, "disagree": 3}, "on_each_pair's_order": {"agree": 7, "disagree": 0, "too_close_to_tell": 3}}, "PW6B95-D3(BJ) against ωB97M-V": {"on_each_member's_sign": {"agree": 5, "disagree": 0}, "on_each_pair's_order": {"agree": 8, "disagree": 0, "too_close_to_tell": 2}, "mean_difference": -12.1, "mean_absolute_difference_as_percent_of_the_mean_size": 61.5, "mean_absolute_difference_in_changes_between_members_as_percent_of_their_mean_size": 28.7}, "PBE0-D3(BJ) against ωB97M-V": {"on_each_member's_sign": {"agree": 4, "disagree": 0, "too_close_to_tell": 1}, "on_each_pair's_order": {"agree": 9, "disagree": 0, "too_close_to_tell": 1}, "mean_difference": -13.7, "mean_absolute_difference_as_percent_of_the_mean_size": 69.5, "mean_absolute_difference_in_changes_between_members_as_percent_of_their_mean_size": 18.7}, "r²SCAN-D4 against ωB97M-V": {"on_each_member's_sign": {"agree": 2, "disagree": 3}, "on_each_pair's_order": {"agree": 7, "disagree": 0, "too_close_to_tell": 3}, "mean_difference": -26.5, "mean_absolute_difference_as_percent_of_the_mean_size": 134.7, "mean_absolute_difference_in_changes_between_members_as_percent_of_their_mean_size": 41.7}}}, {"quantity": "the enthalpy of the fastest path's highest saddle over the free reactants at 298 K, in kJ/mol", "methods_and_checks": ["Single points in def2-TZVPD in PySCF, on ωB97X-D3(BJ) structures (or in a few cases ωB97X-V's) that the learned potential OrbMol-v2 proposed, with harmonic thermal terms. Each is one reaction of free molecules in the gas, which was listed by rule, and the pair may react faster in another way. Against measurements on small molecules, ωB97M-V missed three of our five marks. Its reaction enthalpies are off by 7 kJ/mol on average (8%) in 27 cases with no transition metal, which passed, and by 20 (24%) in 14 with one, which missed. Its 16 rates of abstraction are off threefold on average, which passed. Its 12 other rates are off twentyfold, and their changes between like cases by 106%, which missed. The worst are its only two of transition metals: Ti(NMe2)4 with NH3 is ten million times too slow, for no known reason, and Fe(CO)4 with H2, which changes spin, 20,000 times too fast. Its 20 activation energies are off by 7 kJ/mol (42%), which missed. In that order CCSD(T), which lacks that Ti case, is off by 6%, 16%, elevenfold, eightfold and 21%. Four more cases have no calculated rate. Nearly all the rates are of silanes and germanes, and none is of Mo, W, Ru, Rh or Ir, nor of an exchange between centres, a silylation, an addition to an oxo or a transfer of O. The second reactant is a small molecule that stands for one site of a surface, and its other groups only cap the bonds that would go on into the solid. It's free in the gas, so it lacks the solid's stiffness, crowding and neighbouring sites, and a cap that bends round and binds can set a value or a trend. Each molecule is taken as a monomer, though some dimerise, as many of Al's do. No site's model was checked against a measurement on a surface. So a small difference between two sites may be chance."], "members": [{"member": "MoO2(acac)2 + C6H5OH → MoO(OC6H5)(acac)2(OH) (acac is acetylacetonate, C5H7O2)", "ωB97M-V": 88.0, "PW6B95-D3(BJ)": 88.5, "PBE0-D3(BJ)": 85.2, "r²SCAN-D4": 62.9}, {"member": "MoO2Br2 + C6H5OH → MoO(OC6H5)(OH)Br2", "ωB97M-V": 76.7, "PW6B95-D3(BJ)": 70.6, "PBE0-D3(BJ)": 63.8, "r²SCAN-D4": 54.9}, {"member": "MoO2Cl2 + C6H5OH → MoO(OC6H5)(OH)Cl2", "ωB97M-V": 73.8, "PW6B95-D3(BJ)": 68.7, "PBE0-D3(BJ)": 61.8, "r²SCAN-D4": 51.4}, {"member": "MoOCl4 + C6H5OH → Mo(OC6H5)(OH)Cl4", "ωB97M-V": 109.7, "PW6B95-D3(BJ)": 92.7, "PBE0-D3(BJ)": 88.7, "r²SCAN-D4": 70.4}, {"member": "MoOF4 + C6H5OH → Mo(OC6H5)(OH)F4", "ωB97M-V": 99.3, "PW6B95-D3(BJ)": 90.2, "PBE0-D3(BJ)": 85.6, "r²SCAN-D4": 66.7}], "agreement": {"margin": 4.0, "all methods": {"on_each_member's_sign": {"agree": 5, "disagree": 0}, "on_each_pair's_order": {"agree": 6, "disagree": 0, "too_close_to_tell": 4}}, "PW6B95-D3(BJ) against ωB97M-V": {"on_each_member's_sign": {"agree": 5, "disagree": 0}, "on_each_pair's_order": {"agree": 7, "disagree": 0, "too_close_to_tell": 3}, "mean_difference": -7.36, "mean_absolute_difference_as_percent_of_the_mean_size": 8.4, "mean_absolute_difference_in_changes_between_members_as_percent_of_their_mean_size": 41.3}, "PBE0-D3(BJ) against ωB97M-V": {"on_each_member's_sign": {"agree": 5, "disagree": 0}, "on_each_pair's_order": {"agree": 6, "disagree": 0, "too_close_to_tell": 4}, "mean_difference": -12.5, "mean_absolute_difference_as_percent_of_the_mean_size": 13.9, "mean_absolute_difference_in_changes_between_members_as_percent_of_their_mean_size": 40.4}, "r²SCAN-D4 against ωB97M-V": {"on_each_member's_sign": {"agree": 5, "disagree": 0}, "on_each_pair's_order": {"agree": 7, "disagree": 0, "too_close_to_tell": 3}, "mean_difference": -28.2, "mean_absolute_difference_as_percent_of_the_mean_size": 31.6, "mean_absolute_difference_in_changes_between_members_as_percent_of_their_mean_size": 47.9}}}]}